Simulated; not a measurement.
{"formula": "SrTi2O5", "space_group": "C2", "property": "infrared spectrum", "method": {"name": "r²SCAN, from the harmonic vibrations at Γ and the Born charges", "program": "dft", "known_error": "In our tests of r²SCAN on 200 measured infrared and Raman lines of 41 crystals, half of the frequencies were within 1.6% and nine in ten within 7%, soft ones worst, but no intensity was compared with a measurement."}, "notes": ["By symmetry, the optical modes are 34A + 35B, seen in both Raman and infrared spectra.", "Only a few kinds of bond are examined in naming a mode's motion, so it may also stretch others.", "The lines are at their harmonic, transverse frequencies. Stability away from Γ wasn't calculated. Intensities are areas, averaged over directions and for a mole of the formula as it's written. A relative one has the largest as 100. Brackets give the direction of the field that is absorbed. Only the main shares of the kinetic energy are given.", "The remaining notes are on the crystal's structure and ground state.", "The gap in r²SCAN is typically 20 to 30% too narrow, by our tests."], "structure": {"cell": {"a": 16.694, "b": 3.867, "c": 9.293, "beta": 102.14}, "sites": [["Sr", "2a", 0, 0, 0], ["Sr", "4c", 0.1409, 0.0014, 0.5013], ["Ti", "4c", 0.0384, 0.5237, 0.7088], ["Ti", "4c", 0.162, 0.4955, 0.1957], ["Ti", "4c", 0.2068, 0.4926, 0.8715], ["O", "2b", 0, 0.4898, 0.5], ["O", "4c", 0.0356, 0.9899, 0.7093], ["O", "4c", 0.0512, 0.4913, 0.1911], ["O", "4c", 0.1095, 0.4956, 0.9291], ["O", "4c", 0.154, 0.4966, 0.6804], ["O", "4c", 0.1725, 0.9949, 0.1638], ["O", "4c", 0.202, 0.498, 0.3851], ["O", "4c", 0.2356, 0.9942, 0.8964]], "relaxed_in": "r²SCAN", "starting_structure": "a guess, made by putting other elements into another crystal's structure, and relaxing or resizing it with learned potentials"}, "values": {"infrared_active_lines": 69, "strongest_line_cm-1": 279, "its_intensity_km_per_mol": 1364, "total_intensity_km_per_mol": 11672, "highest_polar_longitudinal_frequency_cm-1": 878, "lines": [{"frequency_cm-1": 48, "symmetry": "B (⊥ b)", "relative_intensity": 9, "raman_active": true, "kinetic_energy": "Sr 52%, O 26%, Ti 22%"}, {"frequency_cm-1": 60, "symmetry": "B (⊥ b)", "relative_intensity": 4, "raman_active": true, "kinetic_energy": "Sr 90%"}, {"frequency_cm-1": 91, "symmetry": "A (∥ b)", "relative_intensity": 0, "raman_active": true, "kinetic_energy": "Sr 89%"}, {"frequency_cm-1": 94, "symmetry": "B (⊥ b)", "relative_intensity": 1, "raman_active": true, "kinetic_energy": "Sr 67%, Ti 18%, O 15%"}, {"frequency_cm-1": 107, "symmetry": "A (∥ b)", "relative_intensity": 0, "raman_active": true, "kinetic_energy": "Sr 79%"}, {"frequency_cm-1": 110, "symmetry": "A (∥ b)", "relative_intensity": 0, "raman_active": true, "kinetic_energy": "Sr 91%"}, {"frequency_cm-1": 114, "symmetry": "B (⊥ b)", "relative_intensity": 0, "raman_active": true, "kinetic_energy": "Sr 83%"}, {"frequency_cm-1": 118, "symmetry": "B (⊥ b)", "relative_intensity": 41, "raman_active": true, "kinetic_energy": "O 62%, Sr 33%"}, {"frequency_cm-1": 123, "symmetry": "A (∥ b)", "relative_intensity": 0, "raman_active": true, "kinetic_energy": "Ti 45%, O 40%"}, {"frequency_cm-1": 134, "symmetry": "A (∥ b)", "relative_intensity": 2, "raman_active": true, "kinetic_energy": "Sr 46%, Ti 41%"}, {"frequency_cm-1": 145, "symmetry": "B (⊥ b)", "relative_intensity": 20, "raman_active": true, "kinetic_energy": "O 42%, Ti 33%, Sr 25%"}, {"frequency_cm-1": 147, "symmetry": "A (∥ b)", "relative_intensity": 4, "raman_active": true, "kinetic_energy": "Ti 56%, O 26%, Sr 17%"}, {"frequency_cm-1": 152, "symmetry": "B (⊥ b)", "relative_intensity": 0, "raman_active": true, "kinetic_energy": "Ti 76%, O 23%"}, {"frequency_cm-1": 153, "symmetry": "B (⊥ b)", "relative_intensity": 4, "raman_active": true, "kinetic_energy": "O 45%, Ti 31%, Sr 23%"}, {"frequency_cm-1": 166, "symmetry": "A (∥ b)", "relative_intensity": 0, "raman_active": true, "kinetic_energy": "O 59%, Ti 40%"}, {"frequency_cm-1": 172, "symmetry": "B (⊥ b)", "relative_intensity": 2, "raman_active": true, "kinetic_energy": "Ti 61%, Sr 20%, O 18%"}, {"frequency_cm-1": 177, "symmetry": "B (⊥ b)", "relative_intensity": 6, "raman_active": true, "kinetic_energy": "Ti 48%, O 40%"}, {"frequency_cm-1": 200, "symmetry": "A (∥ b)", "relative_intensity": 0, "raman_active": true, "kinetic_energy": "Ti 89%"}, {"frequency_cm-1": 202, "symmetry": "B (⊥ b)", "relative_intensity": 2, "raman_active": true, "kinetic_energy": "O 67%, Ti 28%"}, {"frequency_cm-1": 203, "symmetry": "A (∥ b)", "relative_intensity": 0, "raman_active": true, "kinetic_energy": "O 60%, Ti 33%"}, {"frequency_cm-1": 215, "symmetry": "B (⊥ b)", "relative_intensity": 0, "raman_active": true, "kinetic_energy": "Ti 83%, O 16%"}, {"frequency_cm-1": 218, "symmetry": "A (∥ b)", "relative_intensity": 0, "raman_active": true, "kinetic_energy": "Ti 59%, O 38%"}, {"frequency_cm-1": 226, "symmetry": "A (∥ b)", "relative_intensity": 0, "raman_active": true, "kinetic_energy": "O 69%, Ti 31%"}, {"frequency_cm-1": 249, "symmetry": "B (⊥ b)", "relative_intensity": 21, "raman_active": true, "kinetic_energy": "O 68%, Ti 28%"}, {"frequency_cm-1": 256, "symmetry": "A (∥ b)", "relative_intensity": 6, "raman_active": true, "kinetic_energy": "O 92%"}, {"frequency_cm-1": 264, "symmetry": "B (⊥ b)", "relative_intensity": 7, "raman_active": true, "kinetic_energy": "O 81%, Ti 18%"}, {"frequency_cm-1": 266, "symmetry": "B (⊥ b)", "relative_intensity": 2, "raman_active": true, "kinetic_energy": "O 85%"}, {"frequency_cm-1": 271, "symmetry": "A (∥ b)", "relative_intensity": 36, "raman_active": true, "kinetic_energy": "O 68%, Ti 31%"}, {"frequency_cm-1": 279, "symmetry": "A (∥ b)", "relative_intensity": 100, "raman_active": true, "kinetic_energy": "O 63%, Ti 36%"}, {"frequency_cm-1": 291, "symmetry": "B (⊥ b)", "relative_intensity": 1, "raman_active": true, "kinetic_energy": "O 79%, Ti 20%"}, {"frequency_cm-1": 299, "symmetry": "A (∥ b)", "relative_intensity": 2, "raman_active": true, "kinetic_energy": "O 75%, Ti 24%"}, {"frequency_cm-1": 306, "symmetry": "A (∥ b)", "relative_intensity": 20, "raman_active": true, "kinetic_energy": "O 84%"}, {"frequency_cm-1": 311, "symmetry": "A (∥ b)", "relative_intensity": 26, "raman_active": true, "kinetic_energy": "O 91%"}, {"frequency_cm-1": 320, "symmetry": "B (⊥ b)", "relative_intensity": 18, "raman_active": true, "kinetic_energy": "O 85%"}, {"frequency_cm-1": 328, "symmetry": "A (∥ b)", "relative_intensity": 3, "raman_active": true, "kinetic_energy": "O 83%, Ti 16%"}, {"frequency_cm-1": 330, "symmetry": "B (⊥ b)", "relative_intensity": 2, "raman_active": true, "kinetic_energy": "O 92%"}, {"frequency_cm-1": 335, "symmetry": "B (⊥ b)", "relative_intensity": 79, "raman_active": true, "kinetic_energy": "O 53%, Ti 46%"}, {"frequency_cm-1": 337, "symmetry": "A (∥ b)", "relative_intensity": 10, "raman_active": true, "kinetic_energy": "O 92%"}, {"frequency_cm-1": 338, "symmetry": "B (⊥ b)", "relative_intensity": 2, "raman_active": true, "kinetic_energy": "O 89%"}, {"frequency_cm-1": 342, "symmetry": "A (∥ b)", "relative_intensity": 0, "raman_active": true, "kinetic_energy": "O 82%, Ti 17%"}, {"frequency_cm-1": 349, "symmetry": "B (⊥ b)", "relative_intensity": 2, "raman_active": true, "kinetic_energy": "O 76%, Ti 23%"}, {"frequency_cm-1": 356, "symmetry": "A (∥ b)", "relative_intensity": 0, "raman_active": true, "kinetic_energy": "O 58%, Ti 40%"}, {"frequency_cm-1": 368, "symmetry": "B (⊥ b)", "relative_intensity": 9, "raman_active": true, "kinetic_energy": "O 65%, Ti 34%"}, {"frequency_cm-1": 384, "symmetry": "A (∥ b)", "relative_intensity": 0, "raman_active": true, "kinetic_energy": "O 73%, Ti 27%"}, {"frequency_cm-1": 415, "symmetry": "A (∥ b)", "relative_intensity": 59, "raman_active": true, "kinetic_energy": "O 91%", "motion": "stretches Ti–O"}, {"frequency_cm-1": 415, "symmetry": "B (⊥ b)", "relative_intensity": 10, "raman_active": true, "kinetic_energy": "O 90%"}, {"frequency_cm-1": 425, "symmetry": "A (∥ b)", "relative_intensity": 3, "raman_active": true, "kinetic_energy": "O 62%, Ti 37%"}, {"frequency_cm-1": 432, "symmetry": "B (⊥ b)", "relative_intensity": 29, "raman_active": true, "kinetic_energy": "O 52%, Ti 45%"}, {"frequency_cm-1": 439, "symmetry": "A (∥ b)", "relative_intensity": 0, "raman_active": true, "kinetic_energy": "O 74%, Ti 25%"}, {"frequency_cm-1": 456, "symmetry": "B (⊥ b)", "relative_intensity": 0, "raman_active": true, "kinetic_energy": "O 96%", "motion": "stretches Ti–O"}, {"frequency_cm-1": 461, "symmetry": "B (⊥ b)", "relative_intensity": 28, "raman_active": true, "kinetic_energy": "O 80%, Ti 19%"}, {"frequency_cm-1": 485, "symmetry": "A (∥ b)", "relative_intensity": 0, "raman_active": true, "kinetic_energy": "O 83%, Ti 17%"}, {"frequency_cm-1": 490, "symmetry": "A (∥ b)", "relative_intensity": 0, "raman_active": true, "kinetic_energy": "O 75%, Ti 25%"}, {"frequency_cm-1": 505, "symmetry": "B (⊥ b)", "relative_intensity": 5, "raman_active": true, "kinetic_energy": "O 95%", "motion": "stretches Ti–O"}, {"frequency_cm-1": 524, "symmetry": "A (∥ b)", "relative_intensity": 0, "raman_active": true, "kinetic_energy": "O 68%, Ti 32%", "motion": "stretches Ti–O"}, {"frequency_cm-1": 537, "symmetry": "B (⊥ b)", "relative_intensity": 0, "raman_active": true, "kinetic_energy": "O 96%", "motion": "stretches Ti–O"}, {"frequency_cm-1": 553, "symmetry": "B (⊥ b)", "relative_intensity": 22, "raman_active": true, "kinetic_energy": "O 64%, Ti 36%", "motion": "stretches Ti–O"}, {"frequency_cm-1": 554, "symmetry": "A (∥ b)", "relative_intensity": 61, "raman_active": true, "kinetic_energy": "O 97%", "motion": "stretches Ti–O"}, {"frequency_cm-1": 562, "symmetry": "A (∥ b)", "relative_intensity": 11, "raman_active": true, "kinetic_energy": "O 99%", "motion": "stretches Ti–O"}, {"frequency_cm-1": 608, "symmetry": "B (⊥ b)", "relative_intensity": 0, "raman_active": true, "kinetic_energy": "O 99%", "motion": "stretches Ti–O"}, {"frequency_cm-1": 632, "symmetry": "B (⊥ b)", "relative_intensity": 70, "raman_active": true, "kinetic_energy": "O 85%", "motion": "stretches Ti–O"}, {"frequency_cm-1": 668, "symmetry": "B (⊥ b)", "relative_intensity": 29, "raman_active": true, "kinetic_energy": "O 76%, Ti 24%", "motion": "stretches Ti–O"}, {"frequency_cm-1": 675, "symmetry": "A (∥ b)", "relative_intensity": 0, "raman_active": true, "kinetic_energy": "O 77%, Ti 23%", "motion": "stretches Ti–O"}, {"frequency_cm-1": 709, "symmetry": "B (⊥ b)", "relative_intensity": 55, "raman_active": true, "kinetic_energy": "O 94%", "motion": "stretches Ti–O"}, {"frequency_cm-1": 734, "symmetry": "A (∥ b)", "relative_intensity": 0, "raman_active": true, "kinetic_energy": "O 94%", "motion": "stretches Ti–O"}, {"frequency_cm-1": 771, "symmetry": "B (⊥ b)", "relative_intensity": 19, "raman_active": true, "kinetic_energy": "O 84%, Ti 16%", "motion": "stretches Ti–O"}, {"frequency_cm-1": 798, "symmetry": "A (∥ b)", "relative_intensity": 0, "raman_active": true, "kinetic_energy": "O 78%, Ti 22%", "motion": "stretches Ti–O"}, {"frequency_cm-1": 838, "symmetry": "B (⊥ b)", "relative_intensity": 10, "raman_active": true, "kinetic_energy": "O 86%", "motion": "stretches Ti–O"}, {"frequency_cm-1": 869, "symmetry": "A (∥ b)", "relative_intensity": 0, "raman_active": true, "kinetic_energy": "O 80%, Ti 20%", "motion": "stretches Ti–O"}]}, "ground_state": {"method": "r²SCAN", "program": "dft", "energy_above_hull_meV_per_atom": 11, "magnetic_order": "none"}, "notes_on_the_results": {"notes": ["The Born charges, as means over directions and each element's atoms, are 2.69 for Sr, 5.22 for Ti and −2.62 for O. A line's dipole needn't follow from the mean Born charges, since their principal values run from 4.17 to 6.88 for Ti and from −5.62 to −1.19 for O."]}, "run_times": {"this_property": ["r²SCAN DFPT Γ-point phonons, permittivity and Born charges with their ground state (24 atoms, 36 k-points, further k-points of its own for the field's response): 99 s on 16 vCPUs (AMD EPYC).", "r²SCAN DFPT Γ-point phonons with their ground state (24 atoms, 144 k-points): 3.3 min on 16 vCPUs (AMD EPYC).", "Together these used 79 vCPU-minutes."]}}